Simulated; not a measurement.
{"subject": "a clean grain boundary", "material": "NiAl (CsCl type)", "boundary": "Σ37 (610)[001] symmetric tilt boundary", "method": "Plane-wave PAW DFT in our DFT code, at 0 K, without vibrations or spin–orbit coupling. The cell is a periodic bicrystal of 120 atoms, with two equivalent boundaries about 14 Å apart. r²SCAN relaxed its atoms (to 0.01 eV/Å, from a shaken start in place of the program's test for saddles) and its third vector, with the other two held at r²SCAN's bulk lattice. The boundary's energy is the bicrystal's excess over the perfect crystal, on the same k-points in the plane. The work of separation is the energy to part one boundary into two faces in the same repeat, so it has no plastic work and no larger reconstruction. The faces are as the cut leaves them, and may keep part of the boundary. r²SCAN relaxed the faces on a coarser mesh, and their energy is on the bicrystal's. The values in PBEsol and RPBE are single points on r²SCAN's structures, scaled evenly to each method's own bulk volume. The bicrystal's mesh has 72 k-points, a Gaussian smearing of 0.15 eV is extrapolated to none, and the smooth cutoff's middle is 480 eV in r²SCAN, 450 eV in PBEsol and 450 eV in RPBE. The search for lower electronic states was on for these energies.", "search": "Potentials only proposed the structures. 453 trials, many with annealing, varied the grains' slide and the boundary's number of atoms, in repeats of up to 2 coincidence cells, at the crystal's own composition. Most ran on the learned potential NEP89, and the learned potential PET-MAD ranked the best. The first two searches, which were independent, ended on the same energy. r²SCAN relaxed 4 candidates, and this is the lowest that ended soundly, or the simplest within 0.003 J/m² plus 0.7% of it. The cut is the weakest that the potential found among 91 flat and wavy ones, with the two weakest compared in r²SCAN.", "lab_check": "Our energies of conducting compounds' boundaries have no lab check, as we found no usable measurement.", "our_tests": "These are of samples from all our crystals. Of 62 boundaries searched again, about three times as long and from other seeds, 4 fell by 3 to 5% in energy and no other by over 1%. In 30, grains 1.7 times as thick changed the energy by 1.3% on average (at most 6.5%), and the excess volume by 0.03 Å (10% of its mean). Relaxing 13 again, with no symmetry and the program's own tolerances and test for saddles, left 12 within 0.5%, while one grain of the other transformed. On six, VASP's r²SCAN was within 3% of our DFT code's in the work of separation, and in the energy within 4%, or 0.003 J/m² for a twin of 0.02.", "doubts": ["Its work of separation is an upper bound, as a larger repeat or a further search may find a weaker cut."], "geometry": {"relation": "The upper grain is the lower one turned by 180° about the boundary's normal.", "disorientation_deg": 18.9, "lower_grain's_directions": {"x": "[001]", "y": "[1-60]"}, "r²SCAN_lattice_constants_A": [2.864, 2.864, 2.864], "in_series": ["symmetric tilt about [001], at 18.9° (the tilt angle, which is 0° on (100))"]}, "boundary_energy_J_m2": {"r²SCAN": 1.091, "PBEsol": 1.034, "RPBE": 0.904}, "work_of_separation_J_m2": {"r²SCAN": 3.81, "PBEsol": 3.95, "RPBE": 3.12}, "agreement": "The methods agree on the sign of the boundary's energy, and span 17% of r²SCAN's value. The methods agree on the sign of the work of separation, and span 22% of r²SCAN's value.", "r²SCAN_form": {"about": "A bond joins unlike atoms within 3.1 Å, so any between like atoms go uncounted. An atom is disturbed if its nearest shells, of twelve or more atoms, lie, as a root mean square, over a tenth of the shortest bond from their places in either grain. A hole's radius is the distance from its middle to the nearest nucleus. Counts are for one boundary.", "excess_volume_A3_per_A2": 0.29, "repeat_in_coincidence_cells": 1, "repeat's_area_A2": 49.9, "the_boundary's_plane_is": "a mirror", "disturbed_atoms_per_nm2": 30.1, "net_bonds_missing_per_nm2": 8.0, "bonds_cut_in_separation_per_nm2": 44.1, "shortest_distances_A": {"bicrystal": {"Al–Al": 2.56, "Al–Ni": 2.38, "Ni–Ni": 2.35}, "bulk": {"Al–Al": 2.86, "Al–Ni": 2.48, "Ni–Ni": 2.86}}, "roomiest_hole's_radius_A": {"bicrystal": 2.19, "bulk": 1.6}}, "r²SCAN_sites": {"about": "The 12 most disturbed of the boundary's unlike sites, and then the bulk's.", "columns": ["element", "height_over_the_boundary_A", "in_each_repeat", "bonds", "shortest_bond_A", "mean_bond_A", "voronoi_volume_A3"], "rows": [["Al", 0.0, 1, 8, 2.63, 2.66, 14.7], ["Ni", 1.18, 2, 6, 2.38, 2.41, 11.9], ["Al", 1.28, 2, 6, 2.42, 2.44, 12.7], ["Ni", 0.0, 1, 8, 2.6, 2.61, 13.9], ["Al", 0.0, 1, 8, 2.43, 2.43, 11.1], ["Ni", 0.0, 1, 8, 2.45, 2.46, 11.6], ["Ni", 2.08, 2, 8, 2.43, 2.55, 12.7], ["Al", 1.93, 2, 8, 2.38, 2.51, 12.4], ["Al", 0.0, 1, 8, 2.48, 2.49, 12.0], ["Ni", 1.5, 2, 8, 2.48, 2.56, 12.7], ["Ni", 1.41, 2, 8, 2.42, 2.47, 11.6], ["Al", 1.47, 2, 8, 2.45, 2.52, 12.2], ["Ni", "bulk", null, 8, 2.48, 2.48, 11.7], ["Al", "bulk", null, 8, 2.48, 2.48, 11.7]]}, "r²SCAN_other_forms": [{"repeat_in_coincidence_cells": 1, "boundary_energy_J_m2": 1.133, "excess_volume_A3_per_A2": 0.29}, {"repeat_in_coincidence_cells": 1, "boundary_energy_J_m2": 1.138, "excess_volume_A3_per_A2": 0.28}], "r²SCAN_structure": {"about": "The relaxed bicrystal, in Cartesian Å. One boundary lies at z = 14.41, and the other at about 0.", "cell": [[2.864, 0.0, 0.0], [0.0, 17.42, 0.0], [0.0, 0.0, 28.826]], "atoms": ["Al 0.00 10.46 0.00", "Al 0.00 7.60 0.00", "Al 0.00 4.62 0.00", "Ni 1.43 0.35 0.00", "Ni 1.43 14.83 0.00", "Ni 1.43 12.04 1.18", "Al 0.00 1.90 1.28", "Ni 1.43 9.10 1.41", "Al 0.00 16.43 1.47", "Ni 1.43 6.24 1.50", "Al 0.00 13.78 1.93", "Ni 1.43 3.69 2.08", "Al 0.00 10.78 2.65", "Ni 1.43 0.64 2.77", "Al 0.00 7.87 2.93", "Ni 1.43 15.34 3.22", "Al 0.00 5.20 3.34", "Ni 1.43 12.56 3.67", "Al 0.00 2.41 3.88", "Ni 1.43 9.52 4.18", "Al 0.00 16.96 4.42", "Ni 1.43 6.78 4.63", "Al 0.00 14.16 4.85", "Ni 1.43 4.06 5.02", "Al 0.00 11.29 5.30", "Ni 1.43 1.22 5.55", "Al 0.00 8.43 5.82", "Ni 1.43 15.76 6.07", "Al 0.00 5.64 6.29", "Ni 1.43 12.94 6.45", "Al 0.00 2.86 6.71", "Ni 1.43 10.13 6.94", "Al 0.00 0.00 7.21", "Ni 1.43 7.29 7.48", "Al 0.00 14.56 7.71", "Ni 1.43 4.48 7.97", "Al 0.00 11.78 8.13", "Ni 1.43 1.66 8.34", "Al 0.00 8.99 8.60", "Ni 1.43 16.20 8.86", "Al 0.00 6.13 9.11", "Ni 1.43 13.36 9.39", "Al 0.00 3.26 9.56", "Ni 1.43 10.64 9.78", "Al 0.00 0.46 9.99", "Ni 1.43 7.90 10.23", "Al 0.00 15.01 10.53", "Ni 1.43 4.85 10.74", "Al 0.00 12.22 11.08", "Ni 1.43 2.08 11.20", "Al 0.00 9.55 11.49", "Ni 1.43 16.78 11.64", "Al 0.00 6.64 11.76", "Ni 1.43 13.73 12.33", "Al 0.00 3.64 12.49", "Ni 1.43 11.18 12.91", "Al 0.00 0.99 12.94", "Ni 1.43 8.32 13.00", "Al 0.00 15.52 13.13", "Ni 1.43 5.38 13.24", "Al 0.00 6.96 14.41", "Al 0.00 9.82 14.41", "Al 0.00 12.80 14.41", "Ni 1.43 17.07 14.41", "Ni 1.43 2.59 14.41", "Ni 1.43 5.38 15.59", "Al 0.00 15.52 15.69", "Ni 1.43 8.32 15.82", "Al 0.00 0.99 15.88", "Ni 1.43 11.18 15.91", "Al 0.00 3.64 16.34", "Ni 1.43 13.73 16.50", "Al 0.00 6.64 17.06", "Ni 1.43 16.78 17.19", "Al 0.00 9.55 17.34", "Ni 1.43 2.08 17.63", "Al 0.00 12.22 17.75", "Ni 1.43 4.85 18.09", "Al 0.00 15.01 18.29", "Ni 1.43 7.90 18.59", "Al 0.00 0.46 18.83", "Ni 1.43 10.64 19.05", "Al 0.00 3.26 19.27", "Ni 1.43 13.36 19.43", "Al 0.00 6.13 19.71", "Ni 1.43 16.20 19.96", "Al 0.00 8.99 20.23", "Ni 1.43 1.66 20.48", "Al 0.00 11.78 20.70", "Ni 1.43 4.48 20.86", "Al 0.00 14.56 21.12", "Ni 1.43 7.29 21.35", "Al 0.00 0.00 21.62", "Ni 1.43 10.13 21.89", "Al 0.00 2.86 22.12", "Ni 1.43 12.94 22.38", "Al 0.00 5.64 22.54", "Ni 1.43 15.76 22.76", "Al 0.00 8.43 23.01", "Ni 1.43 1.22 23.28", "Al 0.00 11.29 23.52", "Ni 1.43 4.06 23.81", "Al 0.00 14.16 23.97", "Ni 1.43 6.78 24.19", "Al 0.00 16.96 24.41", "Ni 1.43 9.52 24.65", "Al 0.00 2.41 24.95", "Ni 1.43 12.56 25.15", "Al 0.00 5.20 25.49", "Ni 1.43 15.34 25.61", "Al 0.00 7.87 25.90", "Ni 1.43 0.64 26.05", "Al 0.00 10.78 26.17", "Ni 1.43 3.69 26.74", "Al 0.00 13.78 26.90", "Ni 1.43 6.24 27.33", "Al 0.00 16.43 27.36", "Ni 1.43 9.10 27.42", "Al 0.00 1.90 27.54", "Ni 1.43 12.04 27.65"]}, "run_times": ["search for the boundary's low forms, on the learned potential NEP89 (in LAMMPS) and the learned potential PET-MAD, 2 runs: 464 to 819 s each on 16 vCPUs (AMD EPYC).", "r²SCAN relaxation of the bulk, in our DFT code (2 atoms): 13 s on 16 vCPUs (AMD EPYC).", "r²SCAN relaxation of one form of the boundary, with single points of it and of the perfect crystal, in our DFT code, 3 runs (120 to 128 atoms): 266 to 462 s each on 16 vCPUs (AMD EPYC).", "r²SCAN relaxation of one form of the boundary, with single points of it and of the perfect crystal, in our DFT code (236 atoms): 947 s on 32 vCPUs (Intel Xeon).", "r²SCAN single points of the bicrystal and the perfect crystal, in our DFT code, 3 runs (120 to 128 atoms): 507 to 1,231 s each on 32 vCPUs (AMD EPYC, Intel Xeon).", "search for the weakest cut, on the learned potential PET-MAD (120 atoms): 127 s on 16 vCPUs (AMD EPYC).", "r²SCAN relaxation and single point of the cleaved cell, in our DFT code, 2 runs (120 atoms): 1,061 to 2,734 s each on 32 vCPUs (AMD EPYC).", "PBEsol relaxation of the bulk, in our DFT code (2 atoms): 12 s on 16 vCPUs (AMD EPYC).", "PBEsol single points of the bicrystal and the perfect crystal, in our DFT code (120 atoms): 404 s on 16 vCPUs (AMD EPYC).", "PBEsol single point of the cleaved cell, in our DFT code (120 atoms): 369 s on 32 vCPUs (AMD EPYC).", "RPBE relaxation of the bulk, in our DFT code (2 atoms): 17 s on 16 vCPUs (AMD EPYC).", "RPBE single points of the bicrystal and the perfect crystal, in our DFT code (120 atoms): 522 s on 16 vCPUs (AMD EPYC).", "RPBE single point of the cleaved cell, in our DFT code (120 atoms): 400 s on 32 vCPUs (AMD EPYC)."]}